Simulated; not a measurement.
{"material": "Cmc2₁ Mg₂PN₃(100) on Pca2₁ Bi₂MoO₆(120)", "family": "junctions of semiconductors and insulators", "design": {"substrate": "Bi2MoO6", "film": "Mg2PN3", "fit": 1}, "method": "One abrupt interface between two stoichiometric slabs in vacuum, at 0 K, with the film strained to the substrate. Indices are on the axes of each space group's standard setting. Each crystal was relaxed beforehand in r²SCAN+rVV10 in VASP. The learned potential PET-MAD ranked its faces and endings, and with D3 chose the arrangement, and but for magnetic metals and some other magnets set the film's thinning and inner displacements and each slab's far face, which DFT holds as they are. r²SCAN+rVV10 in our DFT code (PAW, 480 eV, dipole correction) relaxed up to 6 Å on each side of the interface, and the same atoms of each slab alone, for up to three pairs of endings. The values are those of the pair with the highest work of separation less the cost of its two cuts, which is the potential's less what the bare slabs gain in DFT. Band edges are those of the unstrained bulk crystals in HSE06, plus any spin–orbit shift from r²SCAN in VASP, lined up by the atoms' potentials in each slab's middle, and followed to the interface along any field there.", "check_against_measurements": {"summary": "The valence offsets were compared with published measurements on 103 pairs, whatever face was measured, and the conduction offsets on 40, many of them derived from measured gaps. They were 0.91 and 0.93 eV off (root mean square). Half of the valence offsets were within 0.38 eV, but 19 missed by over 1 eV, and the worst by 3.9 eV. Sorted afterwards, those with a face that is said to be made neutral by a partly filled plane, or with a warning of a field, did no better than predicting no change, and those with a gap of over 6 eV were about 1.2 eV off. The work and the dipole are unchecked. About a fifth of the library was added after this comparison: most of its magnets, ordered alloys and semimetals, every crystal of over 24 atoms, and those with Pr, Nd or a noble gas.", "properties": {"valence offset": {"bar": "missed, with a mean error in a change of 0.92 eV, against a bar of 0.35 and 1.76 for predicting no change", "least_change_taken_as_resolved": "0.95 eV"}, "conduction offset": {"bar": "missed, with a mean error in a change of 0.70 eV, against a bar of 0.35 and 1.42 for predicting no change", "least_change_taken_as_resolved": "0.95 eV"}}}, "warnings": ["Only those faces of Bi₂MoO₆ that have small cells were tried, so it may have one of lower energy.", "Nothing tests how far the two crystals would react in time, or whether this interface could be grown. Other faces, endings or oxygen contents can give very different values."], "caution": "Some of these results are doubtful; see the notes after them.", "substrate": {"formula": "Bi2MoO6", "space_group": "Pca2_1", "lattice_lengths_A": [5.474, 16.184, 5.473], "face": "(120)", "cells_in_the_ending": 1, "outer_planes_before_relaxing": "O₂, Mo at 1.0 Å, Bi₂O at 1.7 Å, O₇ at 2.1 Å (the cut goes through a plane of O₉, and leaves it partly filled, with O₂)", "on_the_relaxed_bare_face": "each element's outermost atom lies at a depth of 0.0 Å for O, 1.2 Å for Mo and 2.1 Å for Bi", "hse06_gap_eV": 3.05, "r2scan_rvv10_gap_without_spin_orbit_coupling_eV": 2.25, "spin_orbit_coupling_included": true, "bare_ionisation_energy_eV": 7.49, "bare_electron_affinity_eV": 4.44}, "film": {"formula": "Mg2PN3", "space_group": "Cmc2_1", "lattice_lengths_A": [9.699, 5.637, 4.687], "face": "(100)", "cells_in_the_ending": 1, "outer_planes_before_relaxing": "Mg₂N₂, P₂N₂ at 1.6 Å, Mg₂N₂ at 3.1 Å", "on_the_relaxed_bare_face": "each element's outermost atom lies at a depth of 0.0 Å for Mg, 0.1 Å for N and 1.5 Å for P", "note": "The lattice lengths are the unstrained crystal's, and the bare levels the strained film's.", "hse06_gap_eV": 5.15, "r2scan_rvv10_gap_without_spin_orbit_coupling_eV": 4.32, "spin_orbit_coupling_included": false, "bare_ionisation_energy_eV": 4.43, "bare_electron_affinity_eV": -0.72}, "fit": "4 cells of Mg₂PN₃(100) on 1 of Bi₂MoO₆(120), with [010] along [001], in 106.9 Å² and 336 atoms; the film is strained by +4.2% and −2.9% in the plane and −0.2% along its normal", "values": {"valence_offset_eV": 1.44, "conduction_offset_eV": 3.54, "work_of_separation_J_per_m2": 1.19, "shortest_distance_across_A": 1.9, "interface_dipole_eV": -1.62, "alignment": "staggered (type II), with the lower conduction edge in Bi₂MoO₆ and the higher valence edge in Mg₂PN₃"}, "standard_errors": {}, "definitions": {"valence_offset_eV": "The film's valence edge less the substrate's.", "conduction_offset_eV": "The film's conduction edge less the substrate's.", "work_of_separation_J_per_m2": "The energy to part the interface into two relaxed slabs, with the film still strained.", "shortest_distance_across_A": "The shortest distance between an atom of the substrate and one of the film.", "interface_dipole_eV": "How far joining raises the film's levels against the substrate's, from where a common vacuum level puts them."}, "search": ["the learned potential PET-MAD, with D3's dispersion, relaxed 32 placings of 2 pairs of endings, and has a work of separation of 1.32 J/m² for this one", "Bi₂MoO₆ ends, before relaxing and in one cell of its face, in O₂, Mo at 1.0 Å, Bi₂O at 1.7 Å, O₇ at 2.1 Å (the cut goes through a plane of O₉, and leaves it partly filled, with O₂)", "Mg₂PN₃ ends, before relaxing and in one cell of its face, in Mg₂N₂, P₂N₂ at 1.6 Å, Mg₂N₂ at 3.1 Å"], "other_endings": ["in the same DFT with Bi₂MoO₆ ending in O₂, Bi at 0.4 Å, Mo at 1.0 Å, BiO at 1.7 Å (the cut goes through a plane of O₉, and leaves it partly filled, with O₂), which ranks 0.16 J/m² behind: valence offset +1.86 eV, conduction offset +3.97 eV, dipole −0.96 eV and work of separation 1.00 J/m², with a bare ionisation energy of 7.26 eV for Bi₂MoO₆ and Mg–O nearest across (its joined cell's furthest atom, of O, moved 1.08 Å)"], "bonding": "shortest distance across 1.90 Å (Mg–O, the film's atom first); contacts within 1.17 times their covalent radii and 0.7 Å of both atoms' shortest: Mg–O 6.5 per nm² at 1.90–2.07 Å, N–Mo 0.9 per nm² at 1.95 Å, N–Bi 1.9 per nm² at 2.26–2.49 Å, Mg–Bi 0.9 per nm² at 2.85 Å", "structure": {"cell_A": [[5.473, 0.0, 0.0], [0.0, 19.539, 0.0], [0.0, 0.0, 51.84]], "symbols": "O O Mo Bi Bi O O O O O O O O Bi Bi O O Mo Mo O Bi O Bi O O O O O O O O O O Bi Bi Mo Mo Bi Bi O O O O O O O O O O Bi Bi O O Mo Mo O Bi O Bi O O O O O O O O O O Bi Bi Mo Mo Bi Bi O O O O O O O O O O Bi Bi O O Mo Mo O Bi O Bi O O O O O O O O O O Bi Bi Mo Mo Bi Bi O O O O O O O O O O Bi Bi O O Mo Mo O Bi O Bi O O O O O O O O Bi Bi Mo O O Mg Mg N N P P N N N N Mg Mg Mg Mg N N P P N N N N Mg Mg Mg Mg N N P P N N N N Mg Mg Mg Mg N N P P N N N N Mg Mg Mg Mg N N P P N N N N Mg Mg Mg Mg N N P P N N N N Mg Mg Mg Mg N N P P N N N N Mg Mg Mg Mg N N P P N N N N Mg Mg Mg Mg N N P P N N N N Mg Mg Mg Mg N N P P N N N N Mg Mg Mg Mg N N P P N N N N Mg Mg Mg Mg N N P P N N N N Mg Mg Mg Mg N N P P N N N N Mg Mg Mg Mg N N P P N N N N Mg Mg Mg Mg N N P P N N N N Mg Mg Mg Mg N N P P N N N N Mg Mg", "substrate_atoms": 144, "positions_from_the_learned_potential_A": [[3.65, 7.04, 7.33], [0.16, 5.18, 6.79], [5.08, 6.28, 7.97], [2.81, 11.96, 8.96], [0.2, 2.27, 8.78], [0.63, 7.69, 8.48], [0.79, 13.96, 8.64], [3.6, 3.03, 9.05], [1.78, 5.24, 8.96], [1.47, 10.36, 9.13], [4.47, 0.55, 9.26], [1.57, 0.43, 9.14], [4.08, 10.3, 9.21], [2.61, 8.44, 9.25], [0.21, 18.34, 9.5], [4.46, 5.44, 9.52], [4.04, 15.3, 9.56], [2.77, 4.37, 10.04], [5.34, 14.27, 10.08], [1.31, 3.13, 10.58], [2.8, 0.66, 10.89], [1.83, 12.81, 10.83], [5.44, 10.23, 10.91], [1.53, 8.38, 11.23], [4.36, 18.23, 11.25], [1.62, 18.22, 11.21], [4.28, 8.36, 11.29], [4.47, 12.76, 10.66], [0.66, 15.28, 11.37], [4.13, 3.13, 11.53], [2.78, 5.42, 11.51], [0.52, 1.04, 11.83], [3.26, 10.81, 11.89], [2.86, 16.43, 11.82], [0.1, 6.64, 11.79], [2.79, 12.48, 12.35], [0.07, 2.75, 12.48], [2.8, 8.71, 13.03], [0.03, 18.65, 13.09], [0.58, 4.41, 13.03], [3.45, 14.11, 12.86], [0.51, 9.78, 13.43], [1.47, 12.21, 13.47], [3.34, 19.48, 13.47], [2.03, 2.37, 13.54], [1.55, 6.95, 13.56], [4.35, 16.72, 13.57], [1.61, 16.67, 13.64], [4.28, 6.89, 13.64], [2.75, 5.15, 13.92], [0.08, 14.91, 13.93], [4.77, 2.1, 13.93], [4.2, 11.83, 14.02], [2.84, 1.27, 14.68], [0.1, 11.0, 14.77], [1.47, 0.44, 15.42], [2.81, 16.9, 15.51], [2.03, 10.17, 15.51], [0.02, 7.12, 15.53], [1.55, 5.38, 15.8], [4.35, 15.14, 15.81], [1.61, 15.09, 15.87], [4.28, 5.32, 15.89], [4.77, 9.9, 15.9], [0.6, 12.32, 15.97], [4.2, 0.06, 15.97], [3.25, 2.49, 16.01], [0.6, 17.61, 16.24], [3.25, 7.83, 16.31], [2.81, 13.27, 16.36], [0.02, 3.49, 16.37], [2.84, 9.52, 16.95], [0.1, 19.22, 17.02], [2.75, 5.72, 17.6], [0.08, 15.47, 17.62], [0.51, 1.38, 17.66], [3.34, 11.13, 17.74], [0.51, 6.71, 17.97], [1.47, 9.14, 18.0], [3.34, 16.42, 18.01], [2.03, 18.84, 18.07], [1.55, 3.88, 18.09], [4.35, 13.65, 18.1], [1.61, 13.6, 18.17], [4.28, 3.82, 18.17], [2.75, 2.08, 18.45], [0.08, 11.84, 18.47], [4.77, 18.57, 18.47], [4.2, 8.77, 18.56], [2.84, 17.74, 19.21], [0.1, 7.93, 19.3], [1.47, 16.91, 19.95], [2.81, 13.83, 20.04], [2.03, 7.1, 20.04], [0.02, 4.05, 20.06], [1.55, 2.31, 20.34], [4.35, 12.07, 20.34], [1.67, 12.03, 20.64], [4.33, 2.18, 20.47], [4.74, 6.75, 20.36], [0.59, 9.19, 20.58], [4.19, 16.55, 20.61], [3.27, 18.97, 20.57], [0.63, 14.49, 20.7], [3.14, 4.65, 20.7], [2.81, 10.13, 21.04], [0.09, 0.46, 20.9], [2.88, 6.36, 21.36], [0.08, 15.98, 21.59], [2.73, 2.72, 22.12], [0.14, 12.34, 22.2], [0.88, 17.37, 22.46], [3.36, 8.03, 22.2], [0.52, 3.53, 22.4], [1.48, 6.05, 22.4], [3.91, 12.94, 24.62], [2.16, 14.48, 23.02], [1.78, 0.69, 22.64], [4.37, 10.59, 22.62], [1.63, 10.55, 23.01], [4.61, 0.53, 22.9], [3.05, 18.48, 22.9], [5.32, 8.74, 23.13], [4.81, 15.23, 22.97], [4.22, 5.61, 22.83], [2.75, 14.24, 24.65], [0.07, 4.79, 23.73], [1.3, 13.73, 25.54], [2.53, 10.42, 25.03], [2.05, 4.27, 24.22], [0.53, 0.76, 24.67], [1.94, 18.6, 24.78], [4.02, 8.95, 24.82], [1.27, 8.79, 25.42], [4.97, 18.56, 25.52], [4.63, 3.79, 24.84], [0.4, 6.25, 24.78], [3.26, 15.83, 25.42], [3.06, 1.88, 25.59], [2.44, 6.98, 24.63], [0.65, 16.83, 25.13], [2.7, 3.64, 25.89], [3.05, 5.68, 26.16], [1.07, 3.45, 26.41], [0.87, 11.56, 45.05], [2.69, 14.0, 45.05], [0.72, 13.61, 44.96], [2.84, 11.17, 44.96], [3.61, 11.52, 43.59], [5.43, 9.08, 43.59], [3.9, 13.23, 43.57], [5.14, 10.78, 43.57], [2.86, 11.16, 42.2], [0.71, 13.6, 42.2], [2.72, 13.94, 41.97], [0.85, 11.5, 41.98], [3.59, 11.5, 40.31], [5.45, 13.94, 40.31], [3.45, 13.59, 40.08], [0.11, 11.17, 40.09], [0.89, 11.53, 38.73], [2.67, 9.08, 38.72], [1.15, 13.23, 38.73], [2.4, 10.78, 38.73], [0.12, 11.16, 37.36], [3.44, 13.59, 37.36], [5.45, 13.93, 37.14], [3.59, 11.5, 37.14], [0.85, 11.5, 35.47], [2.71, 13.94, 35.47], [0.71, 13.59, 35.24], [2.85, 11.17, 35.25], [3.62, 11.53, 33.88], [5.41, 9.08, 33.88], [3.89, 13.23, 33.88], [5.14, 10.78, 33.88], [2.85, 11.16, 32.52], [0.71, 13.59, 32.52], [2.7, 13.97, 32.31], [0.85, 11.5, 32.27], [3.61, 11.61, 30.68], [0.02, 13.84, 30.51], [3.43, 13.7, 30.45], [0.11, 11.25, 30.34], [0.98, 11.52, 28.96], [2.76, 9.11, 29.09], [1.25, 13.21, 28.93], [2.47, 10.79, 29.2], [0.35, 11.08, 27.56], [3.67, 13.43, 27.74], [0.15, 13.75, 27.21], [3.83, 11.35, 27.72], [0.87, 16.44, 45.05], [2.69, 18.88, 45.05], [0.72, 18.49, 44.96], [2.84, 16.05, 44.96], [3.61, 16.41, 43.59], [5.43, 13.97, 43.59], [3.9, 18.11, 43.57], [5.14, 15.67, 43.57], [2.86, 16.04, 42.2], [0.71, 18.49, 42.2], [2.72, 18.82, 41.97], [0.85, 16.38, 41.98], [3.59, 16.38, 40.31], [5.45, 18.82, 40.31], [3.45, 18.47, 40.08], [0.11, 16.05, 40.09], [0.89, 16.41, 38.73], [2.67, 13.97, 38.72], [1.15, 18.12, 38.73], [2.4, 15.67, 38.73], [0.12, 16.05, 37.36], [3.44, 18.47, 37.36], [5.45, 18.82, 37.14], [3.59, 16.38, 37.14], [0.85, 16.38, 35.47], [2.71, 18.82, 35.47], [0.71, 18.47, 35.24], [2.85, 16.05, 35.25], [3.62, 16.41, 33.88], [5.41, 13.97, 33.88], [3.89, 18.12, 33.88], [5.14, 15.67, 33.88], [2.85, 16.05, 32.52], [0.71, 18.47, 32.52], [2.7, 18.81, 32.31], [0.84, 16.36, 32.22], [3.6, 16.27, 30.56], [5.41, 18.85, 30.63], [3.44, 18.39, 30.49], [0.15, 15.91, 30.26], [0.95, 16.39, 28.94], [2.78, 13.93, 28.96], [1.15, 18.06, 29.11], [2.47, 15.64, 28.86], [0.2, 16.19, 27.45], [3.41, 18.52, 27.77], [5.41, 18.7, 27.52], [3.58, 16.49, 27.31], [0.87, 1.79, 45.05], [2.69, 4.23, 45.05], [0.72, 3.84, 44.96], [2.84, 1.4, 44.96], [3.61, 1.75, 43.59], [5.43, 18.85, 43.59], [3.9, 3.46, 43.57], [5.14, 1.01, 43.57], [2.86, 1.39, 42.2], [0.71, 3.83, 42.2], [2.72, 4.17, 41.97], [0.85, 1.73, 41.98], [3.59, 1.73, 40.31], [5.45, 4.17, 40.31], [3.45, 3.82, 40.08], [0.11, 1.4, 40.09], [0.89, 1.76, 38.73], [2.67, 18.85, 38.72], [1.15, 3.46, 38.73], [2.4, 1.01, 38.73], [0.12, 1.39, 37.36], [3.44, 3.82, 37.36], [5.45, 4.16, 37.14], [3.59, 1.73, 37.14], [0.85, 1.73, 35.47], [2.71, 4.17, 35.47], [0.71, 3.82, 35.24], [2.85, 1.4, 35.25], [3.62, 1.76, 33.88], [5.41, 18.85, 33.88], [3.89, 3.46, 33.88], [5.14, 1.01, 33.88], [2.85, 1.39, 32.52], [0.71, 3.82, 32.52], [2.7, 4.18, 32.3], [0.85, 1.73, 32.3], [3.58, 1.76, 30.62], [5.45, 4.18, 30.65], [3.44, 3.84, 30.43], [0.08, 1.39, 30.46], [0.83, 1.68, 29.05], [2.66, 18.81, 29.14], [1.11, 3.43, 29.08], [2.37, 0.97, 29.15], [0.08, 1.18, 27.74], [3.41, 3.68, 27.73], [5.36, 4.38, 27.57], [3.54, 1.15, 27.39], [0.87, 6.67, 45.05], [2.69, 9.11, 45.05], [0.72, 8.72, 44.96], [2.84, 6.28, 44.96], [3.61, 6.64, 43.59], [5.43, 4.2, 43.59], [3.9, 8.34, 43.57], [5.14, 5.9, 43.57], [2.86, 6.27, 42.2], [0.71, 8.72, 42.2], [2.72, 9.05, 41.97], [0.85, 6.61, 41.98], [3.59, 6.61, 40.31], [5.45, 9.05, 40.31], [3.45, 8.7, 40.08], [0.11, 6.28, 40.09], [0.89, 6.64, 38.73], [2.67, 4.2, 38.72], [1.15, 8.35, 38.73], [2.4, 5.9, 38.73], [0.12, 6.28, 37.36], [3.44, 8.7, 37.36], [5.45, 9.05, 37.14], [3.59, 6.61, 37.14], [0.85, 6.61, 35.47], [2.71, 9.05, 35.47], [0.71, 8.7, 35.24], [2.85, 6.28, 35.25], [3.62, 6.64, 33.88], [5.41, 4.2, 33.88], [3.89, 8.35, 33.88], [5.14, 5.9, 33.88], [2.85, 6.28, 32.52], [0.71, 8.7, 32.52], [2.72, 9.06, 32.28], [0.86, 6.64, 32.32], [3.63, 6.6, 30.64], [0.0, 9.1, 30.56], [3.5, 8.66, 30.45], [0.17, 6.28, 30.48], [0.89, 6.67, 29.09], [2.61, 4.17, 29.1], [1.24, 8.36, 29.03], [2.41, 5.87, 29.07], [0.05, 6.38, 27.79], [3.57, 8.92, 27.72], [0.16, 8.95, 27.19], [3.6, 6.83, 27.61]], "relaxed_positions_A": [[3.65, 7.04, 7.33], [0.16, 5.18, 6.79], [5.08, 6.28, 7.97], [2.81, 11.96, 8.96], [0.2, 2.27, 8.78], [0.63, 7.69, 8.48], [0.79, 13.96, 8.64], [3.6, 3.03, 9.05], [1.78, 5.24, 8.96], [1.47, 10.36, 9.13], [4.47, 0.55, 9.26], [1.57, 0.43, 9.14], [4.08, 10.3, 9.21], [2.61, 8.44, 9.25], [0.21, 18.34, 9.5], [4.46, 5.44, 9.52], [4.04, 15.3, 9.56], [2.77, 4.37, 10.04], [5.34, 14.27, 10.08], [1.31, 3.13, 10.58], [2.8, 0.66, 10.89], [1.83, 12.81, 10.83], [5.44, 10.23, 10.91], [1.53, 8.38, 11.23], [4.36, 18.23, 11.25], [1.62, 18.22, 11.21], [4.28, 8.36, 11.29], [4.47, 12.76, 10.66], [0.66, 15.28, 11.37], [4.13, 3.13, 11.53], [2.78, 5.42, 11.51], [0.52, 1.04, 11.83], [3.26, 10.81, 11.89], [2.86, 16.43, 11.82], [0.1, 6.64, 11.79], [2.79, 12.48, 12.35], [0.07, 2.75, 12.48], [2.8, 8.71, 13.03], [0.03, 18.65, 13.09], [0.58, 4.41, 13.03], [3.45, 14.11, 12.86], [0.51, 9.78, 13.43], [1.47, 12.21, 13.47], [3.34, 19.48, 13.47], [2.03, 2.37, 13.54], [1.55, 6.95, 13.56], [4.35, 16.72, 13.57], [1.61, 16.67, 13.64], [4.28, 6.89, 13.64], [2.75, 5.15, 13.92], [0.08, 14.91, 13.93], [4.77, 2.1, 13.93], [4.2, 11.83, 14.02], [2.84, 1.27, 14.68], [0.1, 11.0, 14.77], [1.47, 0.44, 15.42], [2.81, 16.9, 15.51], [2.03, 10.17, 15.51], [0.02, 7.12, 15.53], [1.55, 5.38, 15.8], [4.35, 15.14, 15.81], [1.61, 15.09, 15.87], [4.28, 5.32, 15.89], [4.77, 9.9, 15.9], [0.6, 12.32, 15.97], [4.2, 0.06, 15.97], [3.25, 2.49, 16.01], [0.6, 17.61, 16.24], [3.25, 7.83, 16.31], [2.81, 13.27, 16.36], [0.02, 3.49, 16.37], [2.84, 9.52, 16.95], [0.1, 19.22, 17.02], [2.75, 5.72, 17.6], [0.08, 15.47, 17.62], [0.51, 1.38, 17.66], [3.34, 11.13, 17.74], [0.51, 6.71, 17.97], [1.47, 9.14, 18.0], [3.34, 16.42, 18.01], [2.03, 18.84, 18.07], [1.55, 3.88, 18.09], [4.35, 13.65, 18.1], [1.61, 13.6, 18.17], [4.28, 3.82, 18.17], [2.75, 2.08, 18.45], [0.08, 11.84, 18.47], [4.77, 18.57, 18.47], [4.2, 8.77, 18.56], [2.84, 17.74, 19.21], [0.1, 7.93, 19.3], [1.47, 16.91, 19.95], [2.81, 13.83, 20.04], [2.03, 7.1, 20.04], [0.02, 4.05, 20.06], [1.55, 2.31, 20.34], [4.35, 12.07, 20.34], [1.62, 12.08, 20.54], [4.33, 2.19, 20.43], [4.75, 6.74, 20.34], [0.56, 9.18, 20.55], [4.18, 16.58, 20.61], [3.24, 18.98, 20.55], [0.67, 14.56, 20.75], [3.16, 4.65, 20.68], [2.74, 10.2, 21.1], [0.13, 0.51, 20.95], [2.9, 6.37, 21.36], [0.06, 16.02, 21.61], [2.74, 2.75, 22.16], [0.15, 12.3, 22.26], [0.94, 17.37, 22.49], [3.39, 7.98, 22.23], [0.53, 3.49, 22.37], [1.49, 6.02, 22.38], [4.05, 12.94, 24.94], [2.3, 14.14, 23.07], [1.8, 0.73, 22.66], [4.25, 10.62, 22.71], [1.44, 10.61, 22.82], [4.62, 0.61, 22.92], [3.09, 18.55, 22.93], [5.31, 8.87, 23.2], [4.81, 15.29, 23.01], [4.22, 5.54, 22.84], [2.82, 14.14, 24.76], [0.08, 4.73, 23.74], [1.35, 13.69, 25.64], [2.69, 10.07, 25.94], [2.03, 4.19, 24.19], [0.56, 0.82, 24.77], [1.99, 18.66, 24.83], [4.08, 8.78, 24.99], [1.28, 8.63, 25.59], [5.03, 18.59, 25.53], [4.62, 3.7, 24.82], [0.43, 6.13, 24.83], [3.18, 15.85, 25.42], [3.03, 1.84, 25.61], [2.47, 6.95, 24.56], [0.75, 16.89, 25.13], [2.73, 3.62, 25.91], [3.11, 5.66, 26.07], [1.1, 3.49, 26.44], [0.88, 11.56, 45.08], [2.7, 14.01, 45.08], [0.72, 13.62, 44.99], [2.85, 11.18, 44.98], [3.62, 11.53, 43.62], [5.44, 9.09, 43.62], [3.91, 13.24, 43.6], [5.15, 10.79, 43.6], [2.87, 11.17, 42.23], [0.72, 13.61, 42.23], [2.73, 13.95, 42.0], [0.86, 11.51, 42.0], [3.59, 11.51, 40.33], [5.46, 13.95, 40.34], [3.45, 13.6, 40.11], [0.12, 11.18, 40.12], [0.89, 11.54, 38.75], [2.68, 9.09, 38.75], [1.16, 13.24, 38.75], [2.41, 10.79, 38.75], [0.13, 11.17, 37.39], [3.45, 13.6, 37.39], [5.46, 13.94, 37.16], [3.6, 11.51, 37.17], [0.86, 11.51, 35.49], [2.72, 13.95, 35.5], [0.72, 13.6, 35.27], [2.86, 11.18, 35.28], [3.63, 11.54, 33.91], [5.41, 9.09, 33.91], [3.9, 13.24, 33.91], [5.15, 10.79, 33.91], [2.86, 11.17, 32.55], [0.72, 13.6, 32.55], [2.71, 13.99, 32.35], [0.87, 11.54, 32.32], [3.63, 11.6, 30.73], [0.03, 13.85, 30.53], [3.42, 13.66, 30.48], [0.18, 11.29, 30.35], [1.03, 11.53, 28.96], [2.72, 9.13, 29.11], [1.29, 13.23, 28.88], [2.56, 10.83, 29.13], [0.37, 10.94, 27.62], [3.77, 13.72, 27.79], [0.22, 14.07, 27.24], [4.02, 11.74, 27.83], [0.88, 16.45, 45.08], [2.7, 18.89, 45.08], [0.72, 18.5, 44.99], [2.85, 16.06, 44.98], [3.62, 16.42, 43.62], [5.44, 13.97, 43.62], [3.91, 18.12, 43.6], [5.15, 15.68, 43.6], [2.87, 16.05, 42.23], [0.72, 18.5, 42.23], [2.73, 18.83, 42.0], [0.86, 16.39, 42.0], [3.59, 16.39, 40.33], [5.46, 18.83, 40.34], [3.45, 18.48, 40.11], [0.12, 16.06, 40.12], [0.89, 16.42, 38.75], [2.68, 13.98, 38.75], [1.16, 18.13, 38.75], [2.41, 15.68, 38.75], [0.13, 16.06, 37.39], [3.45, 18.48, 37.39], [5.46, 18.83, 37.16], [3.6, 16.39, 37.17], [0.86, 16.39, 35.49], [2.72, 18.83, 35.5], [0.72, 18.48, 35.27], [2.86, 16.06, 35.28], [3.63, 16.42, 33.91], [5.41, 13.98, 33.91], [3.9, 18.13, 33.91], [5.15, 15.68, 33.91], [2.86, 16.06, 32.55], [0.72, 18.48, 32.55], [2.71, 18.83, 32.35], [0.84, 16.37, 32.26], [3.61, 16.35, 30.62], [5.42, 18.89, 30.69], [3.44, 18.46, 30.51], [0.13, 15.93, 30.29], [0.95, 16.44, 29.0], [2.8, 14.02, 29.02], [1.14, 18.1, 29.18], [2.45, 15.7, 28.97], [0.25, 16.26, 27.48], [3.4, 18.48, 27.79], [5.41, 18.67, 27.55], [3.58, 16.43, 27.33], [0.88, 1.8, 45.08], [2.7, 4.24, 45.08], [0.72, 3.85, 44.99], [2.85, 1.41, 44.98], [3.62, 1.76, 43.62], [5.44, 18.86, 43.62], [3.91, 3.47, 43.6], [5.15, 1.02, 43.6], [2.87, 1.4, 42.23], [0.72, 3.84, 42.23], [2.73, 4.18, 42.0], [0.86, 1.74, 42.0], [3.59, 1.74, 40.33], [5.46, 4.18, 40.34], [3.45, 3.83, 40.11], [0.12, 1.41, 40.12], [0.89, 1.77, 38.75], [2.68, 18.86, 38.75], [1.16, 3.47, 38.75], [2.41, 1.02, 38.75], [0.13, 1.4, 37.39], [3.45, 3.83, 37.39], [5.46, 4.17, 37.16], [3.6, 1.74, 37.17], [0.86, 1.74, 35.49], [2.72, 4.18, 35.5], [0.72, 3.83, 35.27], [2.86, 1.41, 35.28], [3.63, 1.77, 33.91], [5.41, 18.86, 33.91], [3.9, 3.47, 33.91], [5.15, 1.02, 33.91], [2.86, 1.4, 32.55], [0.72, 3.83, 32.55], [2.71, 4.18, 32.34], [0.86, 1.74, 32.33], [3.57, 1.74, 30.64], [5.45, 4.13, 30.68], [3.43, 3.84, 30.43], [0.09, 1.43, 30.45], [0.84, 1.69, 29.03], [2.66, 18.83, 29.15], [1.11, 3.44, 29.06], [2.38, 0.99, 29.13], [0.09, 1.18, 27.72], [3.41, 3.73, 27.74], [5.37, 4.43, 27.57], [3.54, 1.1, 27.38], [0.88, 6.68, 45.08], [2.7, 9.12, 45.08], [0.72, 8.73, 44.99], [2.85, 6.29, 44.98], [3.62, 6.65, 43.62], [5.44, 4.21, 43.62], [3.91, 8.35, 43.6], [5.15, 5.91, 43.6], [2.87, 6.28, 42.23], [0.72, 8.73, 42.23], [2.73, 9.06, 42.0], [0.86, 6.62, 42.0], [3.59, 6.62, 40.33], [5.46, 9.06, 40.34], [3.45, 8.71, 40.11], [0.12, 6.29, 40.12], [0.89, 6.65, 38.75], [2.68, 4.21, 38.75], [1.16, 8.36, 38.75], [2.41, 5.91, 38.75], [0.13, 6.29, 37.39], [3.45, 8.71, 37.39], [5.46, 9.06, 37.16], [3.6, 6.62, 37.17], [0.86, 6.62, 35.49], [2.72, 9.06, 35.5], [0.72, 8.71, 35.27], [2.86, 6.29, 35.28], [3.63, 6.65, 33.91], [5.41, 4.21, 33.91], [3.9, 8.36, 33.91], [5.15, 5.91, 33.91], [2.86, 6.29, 32.55], [0.72, 8.71, 32.55], [2.73, 9.06, 32.32], [0.87, 6.63, 32.36], [3.63, 6.59, 30.67], [0.02, 9.15, 30.63], [3.53, 8.69, 30.42], [0.16, 6.25, 30.52], [0.88, 6.69, 29.15], [2.6, 4.18, 29.12], [1.22, 8.38, 29.13], [2.39, 5.88, 29.08], [0.03, 6.46, 27.82], [3.43, 8.82, 27.67], [0.08, 8.75, 27.26], [3.54, 6.73, 27.59]], "largest_force_eV_per_A": 0.047}, "notes_on_the_results": {"warnings": ["Bi₂MoO₆'s bare levels, and so the dipole, are those of its partly filled plane, and may be far from a real surface's. So may the line-up, where the crystals hardly bond.", "The joined cell has rearranged, moving an atom of O in Bi₂MoO₆ by 2.5 Å, and another search could end elsewhere.", "The crystals have begun to react or mix, and the values include that. These atoms have lost at least half of their shortest bonds to their own crystal, and are bonded to the other: 1 Bi of Bi₂MoO₆ (from O to N).", "Alone, the slab of Bi₂MoO₆ has rearranged, moving an atom of O by 1.4 Å. Its bare levels are that slab's, and the work is measured against it."]}, "run_times": ["structure search with the learned potential PET-MAD and D3 (336 atoms): 1,831 s on 16 vCPUs (AMD EPYC).", "r²SCAN+rVV10 potentials and edges of a bulk crystal in our DFT code, 2 runs (12 to 36 atoms): 11 to 14 s each on 16 vCPUs (AMD EPYC, Intel Xeon).", "HSE06 band edges of a bulk crystal in our DFT code (36 atoms): 47 s on 60 vCPUs (AMD EPYC).", "HSE06 band edges of a bulk crystal in our DFT code (12 atoms): 14 s on 16 vCPUs (AMD EPYC).", "r²SCAN+rVV10 relaxation of a slab in our DFT code, 2 runs (336 atoms): 1,142 to 2,060 s each on 60 vCPUs (Intel Xeon).", "r²SCAN+rVV10 single point of a slab in our DFT code, 2 runs (336 atoms): 362 to 584 s each on 60 vCPUs (Intel Xeon).", "r²SCAN+rVV10 relaxation of a slab in our DFT code, 3 runs (144 to 192 atoms): 280 to 319 s each on 16 vCPUs (AMD EPYC, Intel Xeon).", "r²SCAN+rVV10 single point of a slab in our DFT code, 3 runs (144 to 192 atoms): 150 to 213 s each on 16 vCPUs (AMD EPYC, Intel Xeon)."]}